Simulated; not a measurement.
{"formula": "NbPd6Cu", "space_group": "P4/mmm", "property": "Bader charges", "method": {"name": "r²SCAN, with Bader's analysis of the density", "program": "our DFT code", "known_error": "In our tests on over 100 crystals, our DFT code's and VASP's mean charges of an element differed by 0.01 e in the median, and by about 0.3 e at most, in perchlorates, where our DFT code's match a calculation with all the electrons."}, "notes": ["A Bader charge is not an oxidation state: in a salt it's usually smaller, and in an alloy it also counts how the atoms share the space.", "Our own script averages the atoms' charges, and gives any maximum of the density on a bond between two like atoms of a non-metal or metalloid to those atoms.", "Electrons between the atoms, as in an electride, count as an atom's unless the density has a maximum there."], "values": {"mean_charges_e": {"Nb": 1.56, "Pd": -0.3, "Cu": 0.27}, "mean_basin_volumes_Å3": {"Nb": 12.4, "Pd": 15.6, "Cu": 11.7}}, "structure": {"cell": {"a": 5.539, "c": 3.845}, "sites": [["Nb", "1a", 0, 0, 0], ["Pd", "2f", 0, 0.5, 0], ["Pd", "4k", 0.2492, 0.2492, 0.5], ["Cu", "1c", 0.5, 0.5, 0]], "relaxed_in": "r²SCAN", "starting_structure": "a guess, made by putting other elements into another crystal's structure, and relaxing or resizing it with learned potentials"}, "ground_state": {"method": "r²SCAN", "program": "our DFT code", "energy_above_hull_meV_per_atom": 0, "magnetic_order": "none"}, "run_times": {"this_property": ["Our DFT code, r²SCAN single point with Bader charges (8 atoms, 784 k-points): 50 s on 4 vCPUs (Intel Xeon)."]}}